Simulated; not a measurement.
{"formula": "La3MnAl3Sn2", "space_group": "P-62m", "property": "Bader charges", "method": {"name": "r²SCAN, with Bader's analysis of the density", "program": "our DFT code", "known_error": "In our tests on over 100 crystals, our DFT code's and VASP's mean charges of an element differed by 0.01 e in the median, and by about 0.3 e at most, in perchlorates, where our DFT code's match a calculation with all the electrons."}, "notes": ["A Bader charge is not an oxidation state: in a salt it's usually smaller, and in an alloy it also counts how the atoms share the space.", "Our own script averages the atoms' charges, and gives any maximum of the density on a bond between two like atoms of a non-metal or metalloid to those atoms.", "Electrons between the atoms, as in an electride, count as an atom's unless the density has a maximum there.", "The values leave out spin–orbit coupling.", "The remaining notes are on the crystal's structure and ground state.", "r²SCAN can give a metal moments that are too large, or that the real one lacks, and can choose the wrong order."], "structure": {"cell": {"a": 7.556, "c": 4.569}, "sites": [["La", "3f", 0.3968, 0, 0], ["Mn", "1a", 0, 0, 0], ["Al", "3g", 0.7805, 0, 0.5], ["Sn", "2d", "1/3", "2/3", 0.5]], "relaxed_in": "r²SCAN", "starting_structure": "a guess, made by putting other elements into a known structure and scaling its cell"}, "values": {"mean_charges_e": {"La": 1.29, "Mn": -0.63, "Al": -0.05, "Sn": -1.56}, "mean_basin_volumes_Å3": {"La": 24.0, "Mn": 21.4, "Al": 21.1, "Sn": 34.7}}, "ground_state": {"method": "r²SCAN", "program": "our DFT code", "energy_above_hull_meV_per_atom": 61, "magnetic_order": "antiferromagnetic"}, "run_times": {"this_property": ["Our DFT code, r²SCAN single point with Bader charges (18 atoms, 294 k-points, spin-polarised): 60 s on 16 vCPUs (Intel Xeon)."]}}